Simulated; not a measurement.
{"material": "Pm-3m Cu₃Au(110) on Ia-3 Gd₂O₃(110)", "family": "metals on semiconductors and insulators", "design": {"substrate": "Gd2O3", "film": "Cu3Au", "fit": 1}, "method": "One abrupt interface between two stoichiometric slabs in vacuum, at 0 K, with the film strained to the substrate. Indices are on the axes of each space group's standard setting. Each crystal was relaxed beforehand in r²SCAN+rVV10 in VASP. The learned potential PET-MAD ranked its faces and endings, and with D3 chose the arrangement, and but for magnetic metals and some other magnets set the film's thinning and inner displacements and each slab's far face, which DFT holds as they are. r²SCAN+rVV10 in our DFT code (PAW, 480 eV, dipole correction) relaxed up to 6 Å on each side of the interface, and the same atoms of each slab alone, for up to three pairs of endings. The values are those of the pair with the highest work of separation less the cost of its two cuts, which is the potential's less what the bare slabs gain in DFT. Band edges are those of the unstrained bulk crystals in HSE06, plus any spin–orbit shift from r²SCAN in VASP, lined up by the atoms' potentials in each slab's middle, and followed to the interface along any field there.", "check_against_measurements": {"summary": "The barriers were compared with published measurements on 249 pairs, whatever face was measured and with a pair's two barriers related by its measured gap, and were 0.45 eV off for electrons and 0.53 for holes (root mean square), with the largest misses on wide gaps. Their differences between two substrates under one metal beat predicting none, though for electrons only narrowly without the gaps of over 5 eV, but those between two metals on one substrate didn't: they were 0.44 eV off against 0.38, though 70% of those measured at 0.2 eV or more had the right sign. The works were compared with those of 62 pairs, mostly from liquid drops on ceramics or glass and then raised by 28% (the median by which the solid metals' calculated surface energies exceed their liquids' measured surface tensions), and were 0.76 J/m² too high on average, most of all on nitrides, SiC and diamond, and their differences were worse than predicting none (1.04 against 0.54 J/m²). The dipole is unchecked. Where two metals' barriers were calculated to differ by 0.65 eV or more, the measured difference was typically a third of that, so a ranking of metals is the calculation's, and may not hold in real contacts. The 25 electron barriers that were calculated at 0.6 eV or less, with 1.5 eV or more for holes, were 0.5 eV too low on average. About a fifth of the library was added after this comparison: most of its magnets, ordered alloys and semimetals, every crystal of over 24 atoms, and those with Pr, Nd or a noble gas. Eleven electron barriers with those metals, seven of them Cr's, were then 0.77 eV off, or 0.43 without Cr on BN, which was 2.2 eV too low. Three more were stopped unfinished.", "properties": {"electron barrier": {"bar": "missed, with an error in a change of substrate of 0.63 eV, against a bar of 0.40 and 1.31 for predicting no change", "least_change_taken_as_resolved": "0.65 eV"}, "hole barrier": {"bar": "missed, with an error in a change of substrate of 0.80 eV, against a bar of 0.40 and 1.71 for predicting no change", "least_change_taken_as_resolved": "0.8 eV"}}, "failed": {"a barrier's change between two metals on one substrate": "an error of 0.44 eV, against a bar of 0.40 and 0.38 for predicting no change", "work of separation": "an error in a change of 1.04 J/m², against a bar of 0.45 and 0.54 for predicting no change"}}, "known_limit": "Against measurements of liquid metals on crystals with a gap, this method's works of separation did worse than predicting no change. They are those of ideal, clean faces, and can be many times the measured ones, above all on diamond, SiC and nitrides. Where our DFT code holds a lanthanide's 4f shell in the core, it uses pslibrary's PAW files with an added f projector. That projector was set by agreement with VASP, so a repeat in VASP isn't wholly independent.", "warnings": ["The 4f electrons of Gd are held in the core, as for a trivalent atom, by pslibrary's PAW files with an added f projector that was set by agreement with VASP.", "Only those faces of Gd₂O₃ that have small cells were tried, so it may have one of lower energy.", "Nothing tests how far the two crystals would react in time, or whether this interface could be grown. Other faces, endings or oxygen contents can give very different values."], "substrate": {"formula": "Gd2O3", "space_group": "Ia-3", "lattice_lengths_A": [10.717, 10.717, 10.717], "face": "(110)", "cells_in_the_ending": 1, "outer_planes_before_relaxing": "Gd₃O₃, GdO₃ at 0.4 Å, GdO₃ at 1.9 Å, Gd₃O₂ at 2.2 Å", "on_the_relaxed_bare_face": "each element's outermost atom lies at a depth of 0.0 Å for O and 0.0 Å for Gd", "hse06_gap_eV": 5.39, "r2scan_rvv10_gap_without_spin_orbit_coupling_eV": 4.34, "spin_orbit_coupling_included": true, "bare_ionisation_energy_eV": 5.69, "bare_electron_affinity_eV": 0.29}, "film": {"formula": "Cu3Au", "space_group": "Pm-3m", "lattice_lengths_A": [3.726, 3.726, 3.726], "face": "(110)", "cells_in_the_ending": 1, "outer_planes_before_relaxing": "Cu₂, CuAu at 1.3 Å, Cu₂ at 2.6 Å", "on_the_relaxed_bare_face": "each element's outermost atom lies at a depth of 0.0 Å for Cu and 1.0 Å for Au", "note": "The lattice lengths are the unstrained crystal's, and the bare levels the strained film's.", "bare_work_function_eV": 4.47}, "fit": "4 cells of Cu₃Au(110) on 1 of Gd₂O₃(110), with [1-1-2] along [1-1-1], in 81.2 Å² and 180 atoms; the film is strained by +1.7% and +1.7% in the plane and −1.1% along its normal", "values": {"electron_barrier_eV": 1.95, "hole_barrier_eV": 3.44, "work_of_separation_J_per_m2": 1.75, "shortest_distance_across_A": 1.92, "interface_dipole_eV": 2.22}, "standard_errors": {"work_of_separation_J_per_m2": 0.01, "electron_barrier_eV": 0.02, "hole_barrier_eV": 0.02, "interface_dipole_eV": 0.08, "shortest_distance_across_A": 0.01}, "definitions": {"electron_barrier_eV": "The substrate's conduction edge less the Fermi level.", "hole_barrier_eV": "The Fermi level less the substrate's valence edge.", "work_of_separation_J_per_m2": "The energy to part the interface into two relaxed slabs, with the film still strained.", "shortest_distance_across_A": "The shortest distance between an atom of the substrate and one of the film.", "interface_dipole_eV": "How far joining raises the film's levels against the substrate's, from where a common vacuum level puts them.", "standard_errors": "Rough allowances for tied endings, a field in a slab, charge in r²SCAN's bands or a semimetal's gap on the k-mesh. They aren't statistical, and leave out the method's own error."}, "search": ["the learned potential PET-MAD, with D3's dispersion, relaxed 32 placings of 4 pairs of endings, and has a work of separation of 1.88 J/m² for this one", "Gd₂O₃ ends, before relaxing and in one cell of its face, in Gd₃O₃, GdO₃ at 0.4 Å, GdO₃ at 1.9 Å, Gd₃O₂ at 2.2 Å", "Cu₃Au ends, before relaxing and in one cell of its face, in Cu₂, CuAu at 1.3 Å, Cu₂ at 2.6 Å", "the potential has no spin, and was given Y in place of Gd"], "other_endings": ["in the same DFT with Gd₂O₃ ending in GdO₃, Gd₃O₂ at 0.4 Å, O at 0.6 Å, Gd₃O₃ at 2.1 Å, which ranks 0.02 J/m² behind: electron barrier 1.91 eV, hole barrier 3.48 eV, dipole +2.06 eV and work of separation 1.74 J/m², with a bare ionisation energy of 5.90 eV for Gd₂O₃ and Cu–O nearest across (its joined cell's furthest atom, of Cu, moved 0.45 Å)", "in the same DFT with Cu₃Au ending in CuAu, Cu₂ at 1.3 Å, CuAu at 2.6 Å, which ranks 0.09 J/m² behind: electron barrier 2.12 eV, hole barrier 3.27 eV, dipole +2.26 eV and work of separation 1.67 J/m², with a bare work function of 4.68 eV for Cu₃Au and Cu–O nearest across (its joined cell's furthest atom, of O, moved 0.31 Å)", "another pair of endings ties with the first, in this ranking or in the potential's alone, so its values could have come first"], "bonding": "shortest distance across 1.92 Å (Cu–O, the film's atom first); contacts within 1.17 times their covalent radii and 0.7 Å of both atoms' shortest: Cu–O 7.4 per nm² at 1.92–2.07 Å, Au–Gd 4.9 per nm² at 3.00–3.27 Å, Cu–Gd 4.9 per nm² at 3.16–3.37 Å", "structure": {"cell_A": [[9.281, 0.0, 0.0], [-3.094, 8.75, 0.0], [0.0, 0.0, 44.8]], "symbols": "O Gd O O Gd Gd O O Gd O Gd O O O Gd Gd O O O Gd O Gd O O Gd Gd O O Gd O Gd O O O Gd Gd O O O Gd O Gd O O Gd Gd O O Gd O Gd O O O Gd Gd O O O Gd O Gd O O Gd Gd O O Gd O Gd O O O Gd Gd O O O Gd O Gd O O Gd Gd O O Gd O Gd O O O Gd Gd O O O Gd Cu Au Cu Cu Cu Au Cu Cu Cu Au Cu Cu Cu Au Cu Cu Cu Au Cu Cu Cu Au Cu Cu Cu Au Cu Cu Cu Au Cu Cu Cu Au Cu Cu Cu Au Cu Cu Cu Au Cu Cu Cu Au Cu Cu Cu Au Cu Cu Cu Au Cu Cu Cu Au Cu Cu Cu Au Cu Cu Cu Au Cu Cu Cu Au Cu Cu Cu Au Cu Cu Cu Au Cu Cu", "substrate_atoms": 100, "positions_from_the_learned_potential_A": [[0.88, 4.3, 7.18], [4.34, 0.21, 7.38], [3.85, 2.33, 7.24], [6.72, 5.98, 7.41], [1.56, 2.26, 7.55], [4.66, 6.6, 7.57], [2.48, 7.08, 7.46], [-0.64, 2.02, 7.75], [-1.24, 4.23, 7.71], [2.29, 0.02, 7.78], [1.75, 5.41, 8.87], [5.31, 7.93, 9.09], [5.32, 0.85, 9.16], [4.09, 5.29, 9.15], [4.47, 3.04, 9.25], [-1.75, 7.35, 9.16], [6.68, 3.42, 9.38], [2.13, 3.16, 9.45], [-0.47, 5.47, 9.4], [7.56, 1.28, 9.48], [-0.74, 8.64, 10.8], [4.43, 6.73, 10.92], [2.1, 6.54, 10.88], [-0.47, 2.34, 11.05], [-1.54, 4.38, 11.14], [4.63, 0.0, 11.15], [6.66, 6.42, 11.2], [4.1, 2.22, 11.37], [1.75, 2.04, 11.36], [6.93, 0.08, 11.45], [-1.35, 7.52, 12.74], [6.68, 3.27, 12.81], [4.1, 5.64, 12.82], [-0.49, 5.32, 12.9], [1.74, 5.74, 12.97], [7.93, 1.37, 12.97], [2.08, 3.5, 13.04], [0.86, 7.94, 13.13], [0.86, 0.82, 13.14], [4.45, 3.42, 13.21], [3.95, 8.74, 14.55], [7.54, 4.51, 14.63], [-2.35, 6.8, 14.64], [3.83, 1.87, 14.77], [4.64, 6.56, 14.87], [1.55, 2.19, 14.87], [-0.74, 2.5, 14.96], [2.35, 6.32, 15.09], [1.74, 8.61, 15.1], [5.33, 4.38, 15.19], [7.93, 0.96, 16.52], [2.24, 3.55, 16.6], [-0.86, 5.19, 16.61], [1.01, 0.88, 16.69], [-1.74, 7.38, 16.76], [4.45, 3.01, 16.76], [0.49, 7.81, 16.83], [5.18, 7.49, 16.92], [5.7, 1.11, 16.93], [1.35, 5.61, 17.0], [5.45, 4.3, 18.34], [1.35, 2.32, 18.42], [8.27, 2.14, 18.43], [2.6, 6.7, 18.56], [4.64, 0.0, 18.66], [-1.55, 4.38, 18.66], [3.58, 2.05, 18.75], [-2.08, 6.61, 18.88], [4.83, 6.43, 18.89], [0.74, 4.45, 18.98], [4.85, 3.14, 20.26], [0.47, 7.65, 20.36], [1.0, 1.24, 20.34], [5.71, 0.93, 20.45], [7.92, 1.36, 20.47], [1.76, 5.75, 20.49], [5.17, 7.88, 20.6], [7.06, 3.56, 20.67], [3.96, 5.19, 20.69], [-1.76, 7.8, 20.71], [0.9, 4.37, 22.07], [4.43, 0.11, 22.15], [3.82, 2.37, 22.1], [6.9, 6.26, 22.29], [1.55, 2.19, 22.34], [4.61, 6.54, 22.42], [2.35, 6.88, 22.47], [8.58, 1.97, 22.56], [-1.34, 4.26, 22.61], [2.21, 0.01, 22.71], [1.74, 5.29, 23.96], [5.35, 7.95, 24.06], [5.35, 0.86, 24.07], [4.03, 5.17, 24.07], [4.44, 3.0, 24.14], [-1.76, 7.41, 24.11], [6.68, 3.34, 24.15], [2.15, 3.1, 24.27], [-0.45, 5.65, 24.22], [7.49, 1.2, 24.26], [2.97, 7.53, 37.57], [7.61, 0.97, 37.62], [6.84, 3.16, 36.4], [5.29, 0.96, 36.4], [7.61, 0.97, 35.06], [2.97, 7.53, 35.04], [5.3, 0.97, 33.77], [6.83, 3.15, 33.77], [2.97, 7.53, 32.48], [7.61, 0.97, 32.48], [6.84, 3.15, 31.17], [5.29, 0.97, 31.17], [7.58, 0.98, 29.89], [2.98, 7.52, 29.88], [5.27, 0.94, 28.56], [6.83, 3.21, 28.58], [3.03, 7.51, 27.24], [7.55, 1.05, 27.26], [6.9, 3.42, 26.12], [5.16, 0.78, 26.07], [6.07, 5.34, 37.57], [-1.67, 7.53, 37.62], [0.66, 0.97, 36.4], [5.29, 7.52, 36.4], [-1.67, 7.53, 35.06], [6.07, 5.34, 35.04], [5.3, 7.53, 33.77], [0.65, 0.96, 33.77], [6.06, 5.34, 32.48], [-1.67, 7.53, 32.48], [0.65, 0.97, 31.17], [5.29, 7.53, 31.17], [-1.67, 7.52, 29.88], [6.07, 5.35, 29.9], [5.28, 7.55, 28.55], [0.61, 0.93, 28.69], [6.1, 5.43, 27.28], [-1.66, 7.56, 27.24], [0.66, 1.06, 26.29], [5.25, 7.59, 26.06], [2.97, 0.97, 37.57], [4.52, 3.15, 37.62], [3.75, 5.35, 36.4], [2.2, 3.15, 36.4], [4.51, 3.16, 35.06], [2.97, 0.97, 35.04], [2.2, 3.16, 33.77], [3.74, 5.34, 33.77], [2.97, 0.97, 32.48], [4.52, 3.15, 32.48], [3.74, 5.34, 31.17], [2.2, 3.15, 31.17], [4.52, 3.15, 29.89], [2.98, 0.96, 29.89], [2.19, 3.13, 28.6], [3.81, 5.34, 28.55], [2.98, 0.94, 27.26], [4.52, 3.13, 27.26], [3.96, 5.46, 26.05], [2.09, 3.0, 26.17], [-0.12, 3.16, 37.57], [1.43, 5.34, 37.62], [0.66, 7.53, 36.4], [-0.9, 5.34, 36.4], [1.42, 5.34, 35.06], [-0.12, 3.15, 35.04], [-0.89, 5.34, 33.77], [0.65, 7.52, 33.77], [-0.12, 3.15, 32.48], [1.42, 5.34, 32.48], [0.65, 7.53, 31.17], [-0.9, 5.34, 31.17], [1.44, 5.32, 29.88], [-0.13, 3.16, 29.9], [-0.87, 5.34, 28.57], [0.63, 7.48, 28.68], [-0.15, 3.19, 27.28], [1.55, 5.32, 27.25], [0.73, 7.55, 26.26], [-0.8, 5.33, 26.13]], "relaxed_positions_A": [[0.88, 4.3, 7.18], [4.34, 0.21, 7.38], [3.85, 2.33, 7.24], [6.72, 5.98, 7.41], [1.56, 2.26, 7.55], [4.66, 6.6, 7.57], [2.48, 7.08, 7.46], [-0.64, 2.02, 7.75], [-1.24, 4.23, 7.71], [2.29, 0.02, 7.78], [1.75, 5.41, 8.87], [5.31, 7.93, 9.09], [5.32, 0.85, 9.16], [4.09, 5.29, 9.15], [4.47, 3.04, 9.25], [-1.75, 7.35, 9.16], [6.68, 3.42, 9.38], [2.13, 3.16, 9.45], [-0.47, 5.47, 9.4], [7.56, 1.28, 9.48], [-0.74, 8.64, 10.8], [4.43, 6.73, 10.92], [2.1, 6.54, 10.88], [-0.47, 2.34, 11.05], [-1.54, 4.38, 11.14], [4.63, 0.0, 11.15], [6.66, 6.42, 11.2], [4.1, 2.22, 11.37], [1.75, 2.04, 11.36], [6.93, 0.08, 11.45], [-1.35, 7.52, 12.74], [6.68, 3.27, 12.81], [4.1, 5.64, 12.82], [-0.49, 5.32, 12.9], [1.74, 5.74, 12.97], [7.93, 1.37, 12.97], [2.08, 3.5, 13.04], [0.86, 7.94, 13.13], [0.86, 0.82, 13.14], [4.45, 3.42, 13.21], [3.95, 8.74, 14.55], [7.54, 4.51, 14.63], [-2.35, 6.8, 14.64], [3.83, 1.87, 14.77], [4.64, 6.56, 14.87], [1.55, 2.19, 14.87], [-0.74, 2.5, 14.96], [2.35, 6.32, 15.09], [1.74, 8.61, 15.1], [5.33, 4.38, 15.19], [7.93, 0.96, 16.52], [2.24, 3.55, 16.6], [-0.86, 5.19, 16.61], [1.01, 0.88, 16.69], [-1.74, 7.38, 16.76], [4.45, 3.01, 16.76], [0.49, 7.81, 16.83], [5.18, 7.49, 16.92], [5.7, 1.11, 16.93], [1.35, 5.61, 17.0], [5.45, 4.3, 18.34], [1.35, 2.32, 18.42], [8.27, 2.14, 18.43], [2.6, 6.7, 18.56], [4.64, 0.0, 18.66], [-1.55, 4.38, 18.66], [3.58, 2.05, 18.75], [-2.08, 6.61, 18.88], [4.83, 6.43, 18.89], [0.74, 4.45, 18.98], [4.85, 3.15, 20.31], [0.49, 7.65, 20.39], [1.01, 1.25, 20.38], [5.7, 0.94, 20.48], [7.93, 1.36, 20.53], [1.75, 5.75, 20.55], [5.17, 7.87, 20.63], [7.06, 3.58, 20.71], [3.96, 5.19, 20.72], [-1.76, 7.79, 20.77], [0.88, 4.39, 22.15], [4.45, 0.12, 22.22], [3.84, 2.4, 22.19], [6.92, 6.28, 22.38], [1.56, 2.21, 22.42], [4.62, 6.54, 22.51], [2.35, 6.87, 22.53], [8.56, 1.96, 22.63], [-1.35, 4.26, 22.72], [2.24, 0.02, 22.78], [1.73, 5.32, 24.1], [5.35, 7.92, 24.18], [5.36, 0.83, 24.18], [4.03, 5.19, 24.21], [4.43, 2.99, 24.29], [-1.74, 7.44, 24.26], [6.68, 3.35, 24.31], [2.11, 3.11, 24.38], [-0.48, 5.63, 24.37], [7.51, 1.19, 24.42], [2.95, 7.49, 37.69], [7.59, 0.93, 37.75], [6.82, 3.12, 36.53], [5.27, 0.92, 36.53], [7.59, 0.93, 35.18], [2.95, 7.49, 35.16], [5.27, 0.93, 33.9], [6.81, 3.11, 33.9], [2.95, 7.49, 32.6], [7.59, 0.93, 32.6], [6.82, 3.12, 31.3], [5.27, 0.93, 31.3], [7.55, 0.94, 30.03], [2.96, 7.48, 30.02], [5.23, 0.89, 28.71], [6.79, 3.17, 28.74], [3.02, 7.46, 27.37], [7.5, 1.03, 27.41], [6.87, 3.41, 26.28], [5.13, 0.71, 26.2], [6.05, 5.31, 37.69], [-1.69, 7.49, 37.75], [0.63, 0.93, 36.53], [5.27, 7.49, 36.53], [-1.69, 7.49, 35.18], [6.04, 5.3, 35.16], [5.27, 7.5, 33.9], [0.63, 0.92, 33.9], [6.04, 5.3, 32.6], [-1.69, 7.49, 32.6], [0.63, 0.93, 31.3], [5.27, 7.49, 31.3], [-1.7, 7.48, 30.02], [6.05, 5.32, 30.04], [5.26, 7.53, 28.72], [0.57, 0.9, 28.86], [6.09, 5.41, 27.42], [-1.68, 7.52, 27.4], [0.62, 1.02, 26.48], [5.24, 7.57, 26.22], [2.95, 0.93, 37.69], [4.5, 3.12, 37.75], [3.73, 5.31, 36.53], [2.18, 3.11, 36.53], [4.49, 3.12, 35.18], [2.95, 0.93, 35.16], [2.18, 3.12, 33.9], [3.72, 5.3, 33.9], [2.95, 0.93, 32.6], [4.5, 3.12, 32.6], [3.72, 5.3, 31.3], [2.18, 3.12, 31.3], [4.49, 3.11, 30.02], [2.95, 0.92, 30.02], [2.17, 3.08, 28.73], [3.79, 5.3, 28.71], [2.95, 0.9, 27.39], [4.49, 3.08, 27.38], [3.97, 5.43, 26.2], [2.04, 2.94, 26.29], [-0.14, 3.12, 37.69], [1.41, 5.3, 37.75], [0.63, 7.5, 36.53], [-0.92, 5.3, 36.53], [1.4, 5.31, 35.18], [-0.14, 3.12, 35.16], [-0.91, 5.31, 33.9], [0.63, 7.49, 33.9], [-0.14, 3.12, 32.6], [1.4, 5.3, 32.6], [0.63, 7.49, 31.3], [-0.92, 5.3, 31.3], [1.44, 5.27, 30.01], [-0.16, 3.12, 30.04], [-0.88, 5.31, 28.73], [0.61, 7.42, 28.84], [-0.18, 3.16, 27.41], [1.55, 5.27, 27.37], [0.71, 7.49, 26.46], [-0.82, 5.3, 26.28]], "largest_force_eV_per_A": 0.057}, "run_times": ["structure search with the learned potential PET-MAD and D3 (180 atoms): 383 s on 16 vCPUs (AMD EPYC).", "r²SCAN+rVV10 potentials and edges of a bulk crystal in our DFT code (40 atoms): 15 s on 16 vCPUs (AMD EPYC).", "HSE06 band edges of a bulk crystal in our DFT code (40 atoms): 206 s on 60 vCPUs (AMD EPYC).", "r²SCAN+rVV10 relaxation of a slab in our DFT code, 8 runs (100 to 180 atoms): 171 to 4,671 s each on 16 vCPUs (AMD EPYC, Intel Xeon).", "r²SCAN+rVV10 single point of a slab in our DFT code, 3 runs (180 atoms): 897 to 2,396 s each on 60 vCPUs (AMD EPYC, Intel Xeon).", "r²SCAN+rVV10 single point of a slab in our DFT code, 2 runs (100 atoms): 283 to 331 s each on 16 vCPUs (AMD EPYC).", "r²SCAN+rVV10 relaxation of a slab in our DFT code, 2 runs (80 atoms): 61 to 97 s each on 16 vCPUs (AMD EPYC, Intel Xeon).", "r²SCAN+rVV10 single point of a slab in our DFT code, 2 runs (80 atoms): 133 to 167 s each on 16 vCPUs (AMD EPYC)."]}